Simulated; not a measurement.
{"series": "Pairs of Si on a site of Y with a defect on a site of Y in bixbyite Y2O3, at the charge -1", "what_changes": "the partner", "about": "These values are gathered from the members' own records, and the series may have further members that aren't given here. A pair of members is compared in the methods that have both. The methods disagree on it if two put it in opposite orders, each by more than any stated margin, and it's otherwise too close to tell if one is within that margin. Signs are counted likewise. A percentage is null where the mean size is within the margin. Agreement between methods doesn't show that they're right.", "quantities": [{"quantity": "the relaxation volume with the Fermi level tied to the valence band's edge, in Å³", "methods_and_checks": ["Plane-wave PAW DFT, from supercells' stresses, with each method on its own lattice. Against measurements, and as a share of their mean size, HSE06 missed the volumes of 12 dopants in Si, Ge, GaAs and diamond by 20% on average, the pressure shifts of 16 levels in Si, Ge, GaAs and InP by 19%, and the traceless dipoles of 6 defects in Si and diamond by 26%, with every clear sign right. Most of those levels' shifts are largely the band's own. No other host was checked, and so no oxide or nitride."], "members": [{"member": "Al on a site of Y", "HSE06": -7.8, "DD-r²SCAN": -8.7, "r²SCAN": -8.6}, {"member": "Hf on a site of Y", "HSE06": -0.7, "DD-r²SCAN": -1.4, "r²SCAN": -1.5}, {"member": "Zr on a site of Y", "HSE06": -0.1, "DD-r²SCAN": -0.6, "r²SCAN": -0.5}], "agreement": {"margin": 0.7, "all methods": {"on_each_member's_sign": {"agree": 1, "disagree": 0, "too_close_to_tell": 2}, "on_each_pair's_order": {"agree": 2, "disagree": 0, "too_close_to_tell": 1}}, "DD-r²SCAN against HSE06": {"on_each_member's_sign": {"agree": 1, "disagree": 0, "too_close_to_tell": 2}, "on_each_pair's_order": {"agree": 2, "disagree": 0, "too_close_to_tell": 1}, "mean_difference": -0.7, "mean_absolute_difference_as_percent_of_the_mean_size": 24.4, "mean_absolute_difference_in_changes_between_members_as_percent_of_their_mean_size": 5.2}, "r²SCAN against HSE06": {"on_each_member's_sign": {"agree": 1, "disagree": 0, "too_close_to_tell": 2}, "on_each_pair's_order": {"agree": 2, "disagree": 0, "too_close_to_tell": 1}, "mean_difference": -0.667, "mean_absolute_difference_as_percent_of_the_mean_size": 23.3, "mean_absolute_difference_in_changes_between_members_as_percent_of_their_mean_size": 5.2}}}]}